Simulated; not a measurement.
{"title": "Ordered monolayers of R–COOH (R = 1H,1H,2H,2H-perfluorodecyl) on bare Cu(110)", "method": "Plane-wave PAW DFT in VASP 6.6.1, at 0 K with no vibrations. rev-vdW-DF2 relaxed the structures, and r²SCAN+rVV10, optB88-vdW and BEEF-vdW are single points on those. The three vdW-DFs use VASP's recommended PAW datasets at 500 eV, and r²SCAN+rVV10 harder ones at 600 eV. The single points have real-space projectors, a dipole correction and on a metal a finer mesh of k-points than the relaxations. Smearing is Gaussian, of 0.15 eV on a metal and otherwise 0.03, and energies are extrapolated to none. At each density, rigid molecules with extended chains were packed from random starts, the learned potential PET-MAD-S with D3 relaxed and varied the best of those, and DFT relaxed the lowest few. The free molecule is the lowest of up to four conformers, with its chain extended.", "known_errors": "This kind of calculation missed our marks against measured monolayers, each of which was compared at its measured density, or else at the one with the lowest energy per molecule. For 33 layers the change of work function was off by 0.5 to 0.6 eV (69 to 87%, by the functional), mostly too negative, which is about as poor as guessing one value. Only 8 of those were measured from a clean face, and there rev-vdW-DF2 was off by 0.4 eV (56%). The tilts of 22 were off by 23° (109%), mostly too large. The thicknesses of 13 were off by 18%, and the densities of 18 by 19%, both mostly too small. The energies are unchecked. A second, harder search of 55 random layers found a packing over 0.1 eV lower for 3 of them, by up to 0.3 eV (16%). It moved their changes of work function, which depend strongly on the packing, by about 0.14 eV (12%) on average, and by up to 1.6 eV. Finer k-points moved 16 layers' energies by at most 0.02 eV (0.3% on average). The layer is a perfect crystal with at most three molecules in its cell, on a flat face. So small a cell can space the heads unevenly, which overstates a layer's crowding. A real layer has disordered chains, domains and pinholes, and may rebuild the face, as thiolates do on Cu, Ag and Au by binding adatoms. The search started from the stated form of the head, with acidic protons free to move, so another form may be lower. No barrier to forming the layer, or to its falling apart, was calculated. The energies leave out the entropy that a gas loses on binding, and any solvent, so they don't by themselves say which density forms. ", "face": {"name": "bare Cu(110)", "made": "The slab was cut from the bulk crystal, with 6 atomic layers. The lowest 2 are held at the bulk's places. It keeps the lattice constants of r²SCAN+rVV10, and was relaxed again in each layer's own cell.", "known_error": "This slab is thin: in single points with six more planes, two layers bound about 0.05 eV (2 to 5%) more weakly, and their changes of work function were up to 0.1 eV more negative, which is a third of the smaller."}, "molecule": {"formula": "C₁₁H₅F₁₇O₂", "smiles": "OC(=O)CCC(F)(F)C(F)(F)C(F)(F)C(F)(F)C(F)(F)C(F)(F)C(F)(F)C(F)(F)F", "R": "1H,1H,2H,2H-perfluorodecyl"}, "equation": "R–COOH → RCOO* + ½ H₂", "notation": "* marks what is on the face, and a negative energy is downhill from the clean face and the gas. A tilt is from the face's normal, and the thickness runs from the clean face's highest atom to each molecule's highest, both other than H, and is averaged over the cell's molecules. The change of work function is that of the vacuum level over the face, against that under the slab.", "layers": [{"molecules_per_nm²": 3.72, "area_per_molecule_Å²": 26.9, "molecules_in_the_cell": 2, "k_points": "5×7", "energy_of_the_equation_per_molecule_eV": {"rev-vdW-DF2": -1.67, "r²SCAN+rVV10": -2.19, "optB88-vdW": -2.25, "BEEF-vdW": -1.65}, "energy_per_area_in_rev-vdW-DF2_eV_per_nm²": -6.2, "change_of_work_function_eV": {"rev-vdW-DF2": 1.38, "r²SCAN+rVV10": 1.41, "optB88-vdW": 1.42, "BEEF-vdW": 1.57}, "work_function_of_the_clean_slab_eV": {"rev-vdW-DF2": 4.73, "r²SCAN+rVV10": 4.55, "optB88-vdW": 4.77, "BEEF-vdW": 4.65}, "tilt_of_each_tail_degrees": [25, 26], "thickness_Å": 15.3, "gauche_bonds_within_the_cell's_tails": 0, "each_molecule's_bonds_to_the_face_Å": ["O–Cu 2.00, O–Cu 2.02, O–Cu 2.20", "O–Cu 1.94, O–Cu 1.95"], "packings_relaxed_with_the_potential": 78, "DFT's_other_packings_above_it_eV_per_molecule": [0.0, 0.01]}, {"molecules_per_nm²": 3.19, "area_per_molecule_Å²": 31.4, "molecules_in_the_cell": 2, "k_points": "4×7", "energy_of_the_equation_per_molecule_eV": {"rev-vdW-DF2": -1.67, "r²SCAN+rVV10": -2.17, "optB88-vdW": -2.2, "BEEF-vdW": -1.6}, "energy_per_area_in_rev-vdW-DF2_eV_per_nm²": -5.3, "change_of_work_function_eV": {"rev-vdW-DF2": 1.23, "r²SCAN+rVV10": 1.26, "optB88-vdW": 1.26, "BEEF-vdW": 1.4}, "work_function_of_the_clean_slab_eV": {"rev-vdW-DF2": 4.73, "r²SCAN+rVV10": 4.56, "optB88-vdW": 4.78, "BEEF-vdW": 4.66}, "tilt_of_each_tail_degrees": [36, 39], "thickness_Å": 13.9, "gauche_bonds_within_the_cell's_tails": 0, "each_molecule's_bonds_to_the_face_Å": ["O–Cu 1.93, O–Cu 1.95", "O–Cu 1.97, O–Cu 2.03, O–Cu 2.19"], "packings_relaxed_with_the_potential": 80, "DFT's_other_packings_above_it_eV_per_molecule": [0.0, 0.04]}, {"molecules_per_nm²": 2.79, "area_per_molecule_Å²": 35.9, "molecules_in_the_cell": 1, "k_points": "8×6", "energy_of_the_equation_per_molecule_eV": {"rev-vdW-DF2": -1.71, "r²SCAN+rVV10": -2.21, "optB88-vdW": -2.28, "BEEF-vdW": -1.59}, "energy_per_area_in_rev-vdW-DF2_eV_per_nm²": -4.8, "change_of_work_function_eV": {"rev-vdW-DF2": 0.86, "r²SCAN+rVV10": 0.87, "optB88-vdW": 0.84, "BEEF-vdW": 0.99}, "work_function_of_the_clean_slab_eV": {"rev-vdW-DF2": 4.73, "r²SCAN+rVV10": 4.56, "optB88-vdW": 4.77, "BEEF-vdW": 4.66}, "tilt_of_each_tail_degrees": [49], "thickness_Å": 11.8, "gauche_bonds_within_the_cell's_tails": 0, "each_molecule's_bonds_to_the_face_Å": ["O–Cu 1.99, O–Cu 2.04, O–Cu 2.16"], "packings_relaxed_with_the_potential": 78, "DFT's_other_packings_above_it_eV_per_molecule": [0.0, 0.01]}], "between_the_densities": {"molecules_per_nm²_with_the_lowest_energy_per_molecule": {"rev-vdW-DF2": 2.79, "r²SCAN+rVV10": 2.79, "optB88-vdW": 2.79, "BEEF-vdW": 3.72}, "one_density_is_within_0.05_eV_of_the_lowest_in_every_method": true, "energy_of_each_added_molecule_eV": {"from 2.79 to 3.19 per nm²": {"rev-vdW-DF2": -1.4, "r²SCAN+rVV10": -1.9, "optB88-vdW": -1.6, "BEEF-vdW": -1.7}, "from 3.19 to 3.72 per nm²": {"rev-vdW-DF2": -1.7, "r²SCAN+rVV10": -2.3, "optB88-vdW": -2.6, "BEEF-vdW": -1.9}}, "note": "An added molecule's energy is a small difference between two layers, which magnifies their errors several times."}, "structure_of_one_layer": {"molecules_per_nm²": 3.19, "cell_Å": [[7.552, 7.121, 0.0], [-5.035, 3.56, 0.0], [0.0, 0.0, 42.0]], "atoms_Å": ["Cu -1.26 5.34 1.00 held", "Cu 0.00 7.12 2.26 held", "Cu 1.26 8.90 3.56", "Cu -0.01 -0.01 4.86", "Cu 1.28 1.79 6.06", "Cu -0.03 7.12 7.35", "Cu 1.26 1.78 1.00 held", "Cu 2.52 3.56 2.26 held", "Cu 3.77 5.35 3.56", "Cu 5.02 7.11 4.87", "Cu -1.26 1.78 6.10", "Cu 2.53 3.52 7.41", "Cu 1.26 5.34 1.00 held", "Cu 2.52 7.12 2.26 held", "Cu 3.77 8.88 3.55", "Cu -2.52 3.55 4.80", "Cu -1.24 5.32 6.18", "Cu 2.47 7.13 7.45", "Cu 1.26 8.90 1.00 held", "Cu 0.00 0.00 2.26 held", "Cu 1.26 1.79 3.54", "Cu 2.53 3.57 4.86", "Cu 3.76 5.34 6.20", "Cu 0.05 0.08 7.39", "Cu 3.78 5.34 1.00 held", "Cu 5.04 7.12 2.26 held", "Cu -1.26 1.77 3.54", "Cu 0.01 3.58 4.85", "Cu 1.27 5.34 6.18", "Cu 5.04 7.14 7.37", "Cu 3.78 8.90 1.00 held", "Cu -2.52 3.56 2.26 held", "Cu -1.26 5.35 3.56", "Cu 0.01 7.13 4.85", "Cu 1.26 8.93 6.18", "Cu -2.48 3.54 7.28", "Cu -1.26 1.78 1.00 held", "Cu 0.00 3.56 2.26 held", "Cu 1.26 5.34 3.56", "Cu 2.51 7.12 4.90", "Cu 3.76 8.91 6.14", "Cu -0.01 3.53 7.41", "O 2.67 7.45 9.37", "C 3.82 7.62 9.88", "O 4.93 7.52 9.26", "C 3.88 7.99 11.35", "C 5.31 8.21 11.84", "C 5.33 8.49 13.33", "F 4.71 7.45 14.00", "F 4.62 9.64 13.60", "C 6.76 8.62 13.93", "F 7.37 7.41 13.76", "F 7.45 9.56 13.21", "C 6.82 9.04 15.45", "F 6.30 10.29 15.56", "F 6.04 8.17 16.16", "C 8.25 9.05 16.09", "F 8.88 7.88 15.80", "F 8.94 10.08 15.54", "C 8.24 9.23 17.65", "F 7.43 10.28 17.98", "F 7.74 8.09 18.22", "C 9.66 9.49 18.27", "F 10.55 8.61 17.73", "F 10.05 10.76 17.94", "C 9.73 9.35 19.82", "F 8.70 10.06 20.39", "F 9.60 8.03 20.16", "C 11.06 9.86 20.46", "F 12.13 9.27 19.87", "F 11.06 9.53 21.78", "F 11.18 11.20 20.36", "H 3.38 7.18 11.92", "H 3.26 8.89 11.50", "H 5.78 9.05 11.31", "H 5.93 7.31 11.64", "O 0.60 0.77 9.16", "C 1.21 1.81 9.55", "O 1.13 2.98 9.01", "C 2.17 1.60 10.70", "C 2.76 2.86 11.34", "C 3.76 2.43 12.39", "F 4.81 1.75 11.78", "F 3.16 1.54 13.27", "C 4.38 3.56 13.27", "F 5.31 4.24 12.51", "F 3.39 4.44 13.61", "C 5.06 3.03 14.58", "F 4.07 2.73 15.47", "F 5.76 1.90 14.28", "C 6.03 4.03 15.28", "F 7.20 4.04 14.57", "F 5.49 5.28 15.25", "C 6.32 3.65 16.78", "F 5.32 4.16 17.55", "F 6.33 2.29 16.91", "C 7.69 4.19 17.30", "F 8.68 3.38 16.82", "F 7.87 5.46 16.82", "C 7.81 4.24 18.86", "F 7.05 5.27 19.33", "F 7.36 3.06 19.38", "C 9.27 4.46 19.38", "F 10.02 3.36 19.19", "F 9.23 4.72 20.71", "F 9.84 5.51 18.75", "H 2.99 0.97 10.29", "H 1.66 0.98 11.45", "H 1.98 3.47 11.82", "H 3.28 3.49 10.60"]}, "run_times": ["rev-vdW-DF2 relaxation of a molecule in VASP, with the learned potential PET-MAD-S choosing the steps, 2 runs (35 atoms): 858 to 1,319 s each on 32 vCPUs (AMD EPYC).", "single points of a molecule in VASP, in rev-vdW-DF2, optB88-vdW, BEEF-vdW (35 atoms): 770 s on 32 vCPUs (Intel Xeon).", "single points of a molecule in VASP, in r²SCAN+rVV10 (35 atoms): 726 s on 32 vCPUs (AMD EPYC).", "rev-vdW-DF2 relaxation of a molecule in VASP, with the learned potential PET-MAD-S choosing the steps (2 atoms): 160 s on 8 vCPUs (AMD EPYC).", "single points of a molecule in VASP, in rev-vdW-DF2, optB88-vdW, BEEF-vdW (2 atoms): 206 s on 8 vCPUs (AMD EPYC).", "single points of a molecule in VASP, in r²SCAN+rVV10 (2 atoms): 183 s on 8 vCPUs (AMD EPYC).", "search over packings with the learned potential PET-MAD-S and D3, 2 runs (104 to 110 atoms): 670 to 1,065 s each on 32 vCPUs (AMD EPYC, Intel Xeon).", "rev-vdW-DF2 relaxation in VASP, with the learned potential PET-MAD-S choosing the steps, 9 runs (58 to 110 atoms): 3,189 to 8,437 s each on 32 vCPUs (AMD EPYC, Intel Xeon).", "rev-vdW-DF2 relaxation in VASP, with the learned potential PET-MAD-S choosing the steps, 8 runs (24 to 42 atoms): 924 to 5,253 s each on 16 vCPUs (AMD EPYC, Intel Xeon).", "single points in VASP, in rev-vdW-DF2, optB88-vdW, BEEF-vdW, 5 runs (58 to 110 atoms): 2,027 to 6,264 s each on 32 vCPUs (AMD EPYC, Intel Xeon).", "single points in VASP, in r²SCAN+rVV10, 6 runs (24 to 110 atoms): 1,211 to 6,200 s each on 32 vCPUs (AMD EPYC, Intel Xeon).", "single points in VASP, in rev-vdW-DF2, with spin, 3 runs (58 to 110 atoms): 746 to 1,924 s each on 32 vCPUs (AMD EPYC).", "single points in VASP, in rev-vdW-DF2, optB88-vdW, BEEF-vdW, 5 runs (24 to 42 atoms): 2,479 to 7,246 s each on 16 vCPUs (AMD EPYC, Intel Xeon).", "search over packings with the learned potential PET-MAD-S and D3 (58 atoms): 321 s on 16 vCPUs (Intel Xeon)."]}